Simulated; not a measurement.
{"formula": "Y2MnGa10", "space_group": "I4/mmm", "property": "plasma frequency and Fermi velocity", "method": {"name": "r²SCAN", "program": "The DFT code and BoltzTraP2 26.3.1", "known_error": "In our tests on 28 metals, its plasma frequencies missed the measured ones by 13% in the median and were mostly too high, most of all in the magnets Fe and FeSn, at 1.7 and 2.6 times the measured."}, "notes": ["BoltzTraP2 interpolated the bands from 3927 irreducible k-points. The sums over the Fermi surface are at 300 K, without spin–orbit coupling. The plasma frequency is Drude's, unscreened. All electrons are taken to have one mean free path λ, which isn't calculated. Correlations that make electrons heavier are left out.", "These are the figures of the magnetic order that is given, and can change much with that order.", "The remaining notes are on the crystal's structure and ground state.", "r²SCAN can give a metal moments that are too large, or that the real one lacks, and can choose the wrong order."], "caution": "The crystal's structure or ground state is in some doubt; see the notes after the results.", "structure": {"cell": {"a": 4.192, "c": 27.532}, "sites": [["Y", "4e", 0, 0, 0.14], ["Mn", "2a", 0, 0, 0], ["Ga", "4d", 0, 0.5, 0.25], ["Ga", "4e", 0, 0, 0.3037], ["Ga", "4e", 0, 0, 0.3907], ["Ga", "8g", 0, 0.5, 0.0522]], "relaxed_in": "r²SCAN", "starting_structure": "a guess, made by putting other elements into a known structure and scaling its cell"}, "values": {"plasma_frequency_eV": 3.97, "rms_fermi_velocity_1e5_m_per_s": 6.46, "resistivity_times_mean_free_path_1e-16_ohm_m2": 22.9, "lowest_plasma_frequency_eV": 3.04, "highest_plasma_frequency_eV": 4.36, "resistivity_times_mean_free_path_along_best_axis_1e-16_ohm_m2": 20.5, "resistivity_times_mean_free_path_along_worst_axis_1e-16_ohm_m2": 29.9, "spin_polarisation_of_current_percent": -1}, "ground_state": {"method": "r²SCAN", "program": "dft", "energy_above_hull_meV_per_atom": 71, "magnetic_order": "ferromagnetic", "kind_of_order_is_decided_in_this_method": false}, "notes_on_the_results": {"notes": ["The plasma frequency is 4.36 eV in the ab plane and 3.04 along c, with a root mean square of 3.97.", "The resistivity times λ is 20.5 × 10⁻¹⁶ Ω m² in the ab plane and 29.9 along c, with a harmonic mean of 22.9.", "The mean plasma frequency is 2.79 eV for the majority spin and 2.82 eV for the minority spin, which add in squares. In these sums the two spins have 0.08 and 0.19 states per eV and atom, with root-mean-square velocities of 8.53 and 5.43 × 10⁵ m/s. With one relaxation time, the current's spin polarisation is 1%, in favour of the minority spin.", "The remaining notes are on the crystal's structure and ground state.", "The magnetic order is undecided, since the lowest states are too close to rank with confidence."]}, "run_times": {"this_property": ["r²SCAN single point with band energies, 16 runs (13 atoms, 400 k-points, spin-polarised): from 17 s (bands at 45 k-points) to 62 s (bands at 690 k-points) on 16 vCPUs (AMD EPYC), summing to 13 min.", "BoltzTraP2, band interpolation and Boltzmann transport, 5 runs (13 atoms): from 6 s (12 bands, 45 irreducible k-points) to 26 s (13 bands, 1,380 irreducible k-points) on 4 vCPUs (AMD EPYC), summing to 69 s.", "BoltzTraP2, band interpolation and Boltzmann transport (13 atoms, 13 bands, 3,927 irreducible k-points): 76 s on 32 vCPUs (AMD EPYC).", "Together these used 4.3 vCPU-hours."]}}